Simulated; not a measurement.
{"formula": "EuAlH5", "space_group": "P2_12_12_1", "property": "magnetic ground state among collinear orders", "method": {"name": "r²SCAN", "program": "dft", "known_error": "On compounds whose moments are Eu's in our tests, it told rightly whether a magnet has a net moment or is an antiferromagnet in 40 of 65, gave a net moment to 25 of the 51 antiferromagnets, and gave moments to all 6 that have no magnetic order. Its competing phases and elements may have used any of our builds. Put on one zero, their energies agreed within 0.13 meV per atom in nine of ten, but about one magnetic run in fifty ended in another state."}, "notes": ["The moments are spins alone, and a site's is that within a sphere whose radius is about 0.4 of its atom's shortest bond.", "r²SCAN can make the volume of a compound of divalent Eu 5% too small.", "r²SCAN puts europium's filled 4f states too high, so the real gap may be much wider than r²SCAN's."], "caution": "Some of these results are doubtful; see the notes after them.", "values": {"magnetic_order": "ferromagnetic", "kind_of_order_is_decided_in_this_method": true, "net_moment_μB_per_formula_unit": 7.0, "magnetisation_T": 1.17, "site_moments_μB": {"Eu": 6.68}, "list_of_orders": [{"order": "parallel spins", "energy_meV_per_magnetic_atom": 0}, {"order": "spins opposed in none of the Eu–Eu pairs at 3.88 Å, none at 4.25 Å and all at 4.67 Å", "energy_meV_per_magnetic_atom": 3.8}, {"order": "spins opposed in 1/4 of the Eu–Eu pairs at 3.88 Å, 1/4 at 4.25 Å and 1/4 at 4.67 Å", "energy_meV_per_magnetic_atom": 6.3}, {"order": "spins opposed in half of the Eu–Eu pairs at 3.88 Å, half at 4.25 Å and half at 4.67 Å", "energy_meV_per_magnetic_atom": 7.6}, {"order": "spins opposed in all of the Eu–Eu pairs at 3.88 Å, all at 4.25 Å and none at 4.67 Å", "energy_meV_per_magnetic_atom": 12.2}]}, "structure": {"cell": {"a": 4.404, "b": 5.088, "c": 12.444}, "sites": [["Eu", "4a", 0.2115, 0.1396, 0.3408], ["Al", "4a", 0.1809, 0.1259, 0.0847], ["H", "4a", 0.02, 0.8859, 0.011], ["H", "4a", 0.0193, 0.8704, 0.4925], ["H", "4a", 0.125, 0.628, 0.3271], ["H", "4a", 0.1688, 0.1014, 0.6717], ["H", "4a", 0.1889, 0.6174, 0.6608]], "relaxed_in": "r²SCAN", "starting_structure": "a guess, made by putting other elements into another crystal's structure, and relaxing or resizing it with learned potentials"}, "ground_state": {"method": "r²SCAN", "program": "dft", "energy_above_hull_meV_per_atom": 0}, "notes_on_the_results": {"notes": ["By their coarse meshes of k-points, the list's energies can be several meV off.", "Learned potentials relaxed some other structures of this formula and put them higher, and DFT didn't calculate them, so one may still be lower.", "This is the lowest state found from 13 collinear starts. The list's distances and energies, per Eu, are from rougher runs with fewer k-points, on the structure relaxed from parallel spins. With the full k-points, and relaxed only where that promised a gain, the best other state lies 3.8 meV per Eu higher. The list leaves out further states, from +8.9 up."]}}